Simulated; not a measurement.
{"formula": "GdSb5O12", "space_group": "R-3m", "property": "band gap", "method": {"name": "HSE06, without phonons or spin–orbit coupling, but for the values that name the coupling", "program": "dft", "known_error": "In our tests on crystals other than halides to which it gave 4 to 6 eV, HSE06 missed 14 measured band gaps by 0.4 eV on average, nearly always too narrow, and 28 edges of absorption by as much, either way."}, "notes": ["The least direct gap is taken within one spin.", "That is with the moments along c, and is only an estimate, since a magnet's band edges may be other states in the two methods.", "Coordinates of k are in the reciprocal axes of the conventional cell.", "The remaining notes are on the crystal's structure and ground state.", "r²SCAN can choose the wrong magnetic order, or give one to a crystal that really has none."], "caution": "The crystal's structure or ground state is in some doubt; see the notes after the results.", "values": {"band_gap_eV": 4.68, "gap_type": "indirect", "valence_top_at": "zone-boundary point k = (0, 0.5, 1)", "conduction_bottom_at": "zone-boundary point k = (0.5, 0, 0.5)", "least_direct_gap_eV": 4.93, "least_direct_gap_at": "zone-boundary point k = (0.5, 0, 0.5)", "band_gap_with_spin_orbit_eV": 4.57}, "structure": {"cell": {"a": 7.28, "c": 16.088}, "sites": [["Gd", "3a", 0, 0, 0], ["Sb", "6c", 0, 0, 0.3526], ["Sb", "9d", 0.5, 0, 0.5], ["O", "18h", 0.124, 0.876, 0.1313], ["O", "18h", 0.1322, 0.8678, 0.7138]], "relaxed_in": "r²SCAN", "starting_structure": "a guess, made by putting other elements into another crystal's structure, and relaxing or resizing it with learned potentials"}, "ground_state": {"method": "r²SCAN", "program": "dft", "energy_above_hull_meV_per_atom": 21, "band_gap_eV": 3.79, "band_gap_with_spin_orbit_eV": 3.68, "magnetic_order": "ferromagnetic", "kind_of_order_is_decided_in_this_method": false}, "notes_on_the_results": {"notes": ["Both edges belong to the majority spin.", "The gap with spin–orbit coupling is HSE06's, less the 0.11 eV that the coupling takes from the gap in r²SCAN on this structure.", "The remaining notes are on the crystal's structure and ground state.", "The magnetic order is undecided, since the lowest states are too close to rank with confidence."]}, "run_times": {"this_property": ["HSE06 single point with band energies (18 atoms, 3×3×3 k-mesh, bands at 5 k-points, spin-polarised): 25 s on 16 vCPUs (AMD EPYC)."]}}